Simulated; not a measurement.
{"series": "Single impacts of H at 5 eV on Si₀.₅Ge₀.₅(100), along the normal, aimed at point 1 of an evenly scattered sequence", "what_changes": "the surface's ending or coverage, and with it the atoms at the aim", "about": "These values are gathered from the members' own records, and the series may have further members that aren't given here. A pair of members is compared in the methods that have both. The methods disagree on it if two put it in opposite orders, each by more than any stated margin, and it's otherwise too close to tell if one is within that margin. Signs are counted likewise. A percentage is null where the mean size is within the margin. Agreement between methods doesn't show that they're right.", "quantities": [{"quantity": "the share of its energy that the projectile takes away, in %", "methods_and_checks": ["Each value is from one trajectory of a neutral atom into a slab at rest, by Born–Oppenheimer dynamics in VASP in the functional that is named. It hasn't been checked against measurements. The periodic cells are small, which can change what leaves and the damage. Such cells were tested against much larger ones with Ar, on a learned potential. Where either cell lost an atom off its top, both lost as many in about 70%. The counts of broken bonds differed by 28% of their mean. Bonds are judged by distance."], "members": [{"member": "Si₀.₅Ge₀.₅(100)-(2×1), with one Cl on each dimer atom", "note": "In r²SCAN: The H is reflected, and keeps 4.84 eV (96.9% of its energy). Nothing else leaves within 87 fs. No bond is left broken or new.", "r²SCAN": 96.9}, {"member": "bare Si₀.₅Ge₀.₅(100), with buckled dimers (p(2×2))", "note": "In r²SCAN: The H is reflected, and keeps 4.65 eV (92.9% of its energy). Nothing else leaves within 98 fs. No bond is left broken or new. Its own record lists a doubt.", "r²SCAN": 92.9}]}, {"quantity": "the projectile's greatest depth beneath the top layer of Si and Ge atoms, in Å", "methods_and_checks": ["Each value is from one trajectory of a neutral atom into a slab at rest, by Born–Oppenheimer dynamics in VASP in the functional that is named. It hasn't been checked against measurements. That layer's height is the one above which the slab at rest has about one such atom per 30 Å²."], "members": [{"member": "Si₀.₅Ge₀.₅(100)-(2×1), with one Cl on each dimer atom", "note": "Its highest Si, which is bonded to 3 Ge and 1 Cl, lies 0.0 Å above that layer, and its highest atom of any kind 2.1 Å.", "r²SCAN": -2.8}, {"member": "bare Si₀.₅Ge₀.₅(100), with buckled dimers (p(2×2))", "note": "Its highest Ge, which is bonded to 2 Ge and 1 Si, lies 0.9 Å above that layer, and its highest atom of any kind 0.9 Å. Its own record lists a doubt."}]}, {"quantity": "the greatest kinetic energy of any of the slab's atoms, in eV", "methods_and_checks": ["Each value is from one trajectory of a neutral atom into a slab at rest, by Born–Oppenheimer dynamics in VASP in the functional that is named. It hasn't been checked against measurements."], "members": [{"member": "Si₀.₅Ge₀.₅(100)-(2×1), with one Cl on each dimer atom", "r²SCAN": 0.12}, {"member": "bare Si₀.₅Ge₀.₅(100), with buckled dimers (p(2×2))", "note": "Its own record lists a doubt.", "r²SCAN": 0.22}]}, {"quantity": "the potential energy at the step with the greatest force on the projectile, in eV", "methods_and_checks": ["Single points in VASP on structures from one r²SCAN trajectory for each member, counted from the slab at rest and the projectile far away. All the methods share those structures, and what an impact leaves is partly chance, so their agreement doesn't make a jump between members a trend. No such energy has been checked against a measurement."], "members": [{"member": "Si₀.₅Ge₀.₅(100)-(2×1), with one Cl on each dimer atom", "r²SCAN": 3.41, "r²SCAN+rVV10": 3.38, "PBEsol": 3.22, "RPBE": 3.53}, {"member": "bare Si₀.₅Ge₀.₅(100), with buckled dimers (p(2×2))", "note": "Its own record lists a doubt.", "r²SCAN": 2.45, "r²SCAN+rVV10": 2.43, "PBEsol": 2.38, "RPBE": 2.7, "HSE06": 2.58}], "agreement": {"margin": 0.2, "all methods": {"on_each_member's_sign": {"agree": 2, "disagree": 0}, "on_each_pair's_order": {"agree": 1, "disagree": 0}}, "r²SCAN+rVV10 against r²SCAN": {"on_each_member's_sign": {"agree": 2, "disagree": 0}, "on_each_pair's_order": {"agree": 1, "disagree": 0}, "mean_difference": -0.025, "mean_absolute_difference_as_percent_of_the_mean_size": 0.9, "mean_absolute_difference_in_changes_between_members_as_percent_of_their_mean_size": 1.0}, "PBEsol against r²SCAN": {"on_each_member's_sign": {"agree": 2, "disagree": 0}, "on_each_pair's_order": {"agree": 1, "disagree": 0}, "mean_difference": -0.13, "mean_absolute_difference_as_percent_of_the_mean_size": 4.4, "mean_absolute_difference_in_changes_between_members_as_percent_of_their_mean_size": 12.5}, "RPBE against r²SCAN": {"on_each_member's_sign": {"agree": 2, "disagree": 0}, "on_each_pair's_order": {"agree": 1, "disagree": 0}, "mean_difference": 0.185, "mean_absolute_difference_as_percent_of_the_mean_size": 6.3, "mean_absolute_difference_in_changes_between_members_as_percent_of_their_mean_size": 13.5}}}]}